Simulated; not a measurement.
{"kind": "a ferroelectric domain wall", "material": "HfO₂", "phase": "the polar orthorhombic phase (Pca2₁), with its long axis a, its polar and spacer layers of oxygen stacked along b, and its polar axis c. Its non-polar parent is taken as the cubic fluorite", "condition": "a bulk crystal strained across its polar axis, by 0% along a and +3% along b, with c relaxed, as in a film", "wall": "180° wall on (100), with the tetragonal pattern kept and the polar layers shifted by half a cell", "domains": "B is A under the operation (a,−b,−c) about a cation's site of the cubic fluorite. The tetragonal pattern is the oxygen columns' alternating shift along a.", "route": "As the wall moves, each oxygen stays within its own tetrahedron of cations.", "method": "Plane-wave PAW DFT at 0 K, with no applied field and no zero-point energy, in the DFT code, whose builds are named with the runs below. The main method is r²SCAN+rVV10, on whose forces the structures were relaxed. The periodic cell has 120 sites and two walls, and is 52 Å long. The learned potential PET-MAD proposed some starts and steps.", "no_result": "On relaxing in r²SCAN+rVV10, the domains didn't keep their structure. The wall or the domains' own phase may be unstable, or the wall too thick for this cell.", "run_times": ["r²SCAN+rVV10 relaxation of the unit cell, with starts or steps proposed by the learned potential PET-MAD, and its Berry phases, 2 runs (12 atoms): 73 to 75 s each on 8 vCPUs (AMD EPYC).", "r²SCAN+rVV10 relaxations and elastic bands of a clean wall in the DFT code, with starts or steps proposed by the learned potential PET-MAD and a rough term for long-range fields (120 atoms): 1,346 s on 16 vCPUs (Intel Xeon).", "r²SCAN relaxation of the unit cell, with starts or steps proposed by the learned potential PET-MAD, and its Berry phases, 2 runs (12 atoms): 61 to 62 s each on 8 vCPUs (AMD EPYC).", "r²SCAN relaxations and elastic bands of a clean wall in the DFT code, with starts or steps proposed by the learned potential PET-MAD and a rough term for long-range fields (120 atoms): 548 s on 16 vCPUs (AMD EPYC).", "PBEsol relaxation of the unit cell, with starts or steps proposed by the learned potential PET-MAD, and its Berry phases, 2 runs (12 atoms): 63 to 90 s each on 8 vCPUs (AMD EPYC).", "PBEsol relaxations and elastic bands of a clean wall in the DFT code, with starts or steps proposed by the learned potential PET-MAD and a rough term for long-range fields (120 atoms): 848 s on 16 vCPUs (Intel Xeon)."]}